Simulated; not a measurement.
{"series": "Adsorption of CH4 on hydroxylated (0001) faces of semiconductors", "what_changes": "the compound", "about": "These values are gathered from the members' own records, and the series may have further members that aren't given here. A pair of members is compared in the methods that have both. The methods disagree on it if two put it in opposite orders, each by more than any stated margin, and it's otherwise too close to tell if one is within that margin. Signs are counted likewise. A percentage is null where the mean size is within the margin. Agreement between methods doesn't show that they're right.", "quantities": [{"quantity": "adsorption energy, in eV", "methods_and_checks": ["Plane-wave PAW DFT, with one adsorbate in a periodic slab's cell. A learned potential proposed the poses, r²SCAN+rVV10 relaxed the best, and the other functionals took its lowest structure, which they relaxed again on metals and left as it was elsewhere, so another form may be lower in them. Each value is for the lowest structure found in which the adsorbate stays whole, counted from the clean slab and the free adsorbate, and is negative for binding. A member that reacted in every start, or in effect in its lowest structure, is missing. Reactions weren't searched for and no barrier was calculated, so a member with no remark on a lower product may be only metastable too. Members can also differ in their cell, as each one's coverage shows, and unlike surfaces in their slab's thickness and in how fully they're ended."], "members": [{"member": "4H-SiC(0001), with one OH on each top Si atom", "note": "1.0 per nm²; no bond to the surface; its class is unchecked against measurements", "r²SCAN+rVV10": -0.13, "rev-vdW-DF2": -0.11, "RPBE-D3": -0.14, "HSE06-D3": -0.13, "ωB97M-V": -0.14}, {"member": "GaN(0001), with OH on three in four of the top Ga atoms and H₂O on the rest", "note": "1.0 per nm²; no bond to the surface; counted from a metastable form of the clean slab; its class is unchecked against measurements", "r²SCAN+rVV10": -0.15, "rev-vdW-DF2": -0.13, "RPBE-D3": -0.15, "HSE06-D3": -0.16, "ωB97M-V": -0.15}, {"member": "hydroxylated wurtzite ZnO(0001), with 5.6 bridging OH per nm²", "note": "0.9 per nm²; no bond to the surface; its class is unchecked against measurements", "r²SCAN+rVV10": -0.24, "rev-vdW-DF2": -0.14, "RPBE-D3": -0.27, "HSE06-D3": -0.23, "ωB97M-V": -0.24}], "agreement": {"margin": 0.05, "all methods": {"on_each_member's_sign": {"agree": 3, "disagree": 0}, "on_each_pair's_order": {"agree": 0, "disagree": 0, "too_close_to_tell": 3}}, "rev-vdW-DF2 against r²SCAN+rVV10": {"on_each_member's_sign": {"agree": 3, "disagree": 0}, "on_each_pair's_order": {"agree": 0, "disagree": 0, "too_close_to_tell": 3}, "mean_difference": 0.0467, "mean_absolute_difference_as_percent_of_the_mean_size": 26.9, "mean_absolute_difference_in_changes_between_members_as_percent_of_their_mean_size": 72.7}, "RPBE-D3 against r²SCAN+rVV10": {"on_each_member's_sign": {"agree": 3, "disagree": 0}, "on_each_pair's_order": {"agree": 2, "disagree": 0, "too_close_to_tell": 1}, "mean_difference": -0.0133, "mean_absolute_difference_as_percent_of_the_mean_size": 7.7, "mean_absolute_difference_in_changes_between_members_as_percent_of_their_mean_size": 27.3}, "HSE06-D3 against r²SCAN+rVV10": {"on_each_member's_sign": {"agree": 3, "disagree": 0}, "on_each_pair's_order": {"agree": 2, "disagree": 0, "too_close_to_tell": 1}, "mean_difference": 0.0, "mean_absolute_difference_as_percent_of_the_mean_size": 3.8, "mean_absolute_difference_in_changes_between_members_as_percent_of_their_mean_size": 18.2}, "ωB97M-V against r²SCAN+rVV10": {"on_each_member's_sign": {"agree": 3, "disagree": 0}, "on_each_pair's_order": {"agree": 2, "disagree": 0, "too_close_to_tell": 1}, "mean_difference": -0.00333, "mean_absolute_difference_as_percent_of_the_mean_size": 1.9, "mean_absolute_difference_in_changes_between_members_as_percent_of_their_mean_size": 9.1}}}]}